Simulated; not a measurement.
{"material": "Fm-3m DyH₂(111) on P4₂/mnm MgF₂(100)", "family": "metals on semiconductors and insulators", "design": {"substrate": "MgF2", "film": "DyH2", "fit": 1}, "method": "One abrupt interface between two stoichiometric slabs in vacuum, at 0 K, with the film strained to the substrate. Indices are on the axes of each space group's standard setting. Each crystal was relaxed beforehand in r²SCAN+rVV10 in VASP. The learned potential PET-MAD ranked its faces and endings, and with D3 chose the arrangement, and but for magnetic metals and some other magnets set the film's thinning and inner displacements and each slab's far face, which DFT holds as they are. r²SCAN+rVV10 in our DFT code (PAW, 480 eV, dipole correction) relaxed up to 6 Å on each side of the interface, and the same atoms of each slab alone, for up to three pairs of endings. The values are those of the pair with the highest work of separation less the cost of its two cuts, which is the potential's less what the bare slabs gain in DFT. Band edges are those of the unstrained bulk crystals in HSE06, plus any spin–orbit shift from r²SCAN in VASP, lined up by the atoms' potentials in each slab's middle, and followed to the interface along any field there.", "check_against_measurements": {"summary": "The barriers were compared with published measurements on 249 pairs, whatever face was measured and with a pair's two barriers related by its measured gap, and were 0.45 eV off for electrons and 0.53 for holes (root mean square), with the largest misses on wide gaps. Their differences between two substrates under one metal beat predicting none, though for electrons only narrowly without the gaps of over 5 eV, but those between two metals on one substrate didn't: they were 0.44 eV off against 0.38, though 70% of those measured at 0.2 eV or more had the right sign. The works were compared with those of 62 pairs, mostly from liquid drops on ceramics or glass and then raised by 28% (the median by which the solid metals' calculated surface energies exceed their liquids' measured surface tensions), and were 0.76 J/m² too high on average, most of all on nitrides, SiC and diamond, and their differences were worse than predicting none (1.04 against 0.54 J/m²). The dipole is unchecked. Where two metals' barriers were calculated to differ by 0.65 eV or more, the measured difference was typically a third of that, so a ranking of metals is the calculation's, and may not hold in real contacts. The 25 electron barriers that were calculated at 0.6 eV or less, with 1.5 eV or more for holes, were 0.5 eV too low on average. About a fifth of the library was added after this comparison: most of its magnets, ordered alloys and semimetals, every crystal of over 24 atoms, and those with Pr, Nd or a noble gas. Eleven electron barriers with those metals, seven of them Cr's, were then 0.77 eV off, or 0.43 without Cr on BN, which was 2.2 eV too low. Three more were stopped unfinished.", "properties": {"electron barrier": {"bar": "missed, with an error in a change of substrate of 0.63 eV, against a bar of 0.40 and 1.31 for predicting no change", "least_change_taken_as_resolved": "0.65 eV"}, "hole barrier": {"bar": "missed, with an error in a change of substrate of 0.80 eV, against a bar of 0.40 and 1.71 for predicting no change", "least_change_taken_as_resolved": "0.8 eV"}}, "failed": {"a barrier's change between two metals on one substrate": "an error of 0.44 eV, against a bar of 0.40 and 0.38 for predicting no change", "work of separation": "an error in a change of 1.04 J/m², against a bar of 0.45 and 0.54 for predicting no change"}}, "known_limit": "Against measurements of liquid metals on crystals with a gap, this method's works of separation did worse than predicting no change. They are those of ideal, clean faces, and can be many times the measured ones, above all on diamond, SiC and nitrides. Where our DFT code holds a lanthanide's 4f shell in the core, it uses pslibrary's PAW files with an added f projector. That projector was set by agreement with VASP, so a repeat in VASP isn't wholly independent.", "warnings": ["The 4f electrons of Dy are held in the core, as for a trivalent atom, by pslibrary's PAW files with an added f projector that was set by agreement with VASP.", "Nothing tests how far the two crystals would react in time, or whether this interface could be grown. Other faces, endings or oxygen contents can give very different values."], "caution": "Some of these results are doubtful; see the notes after them.", "substrate": {"formula": "MgF2", "space_group": "P4_2/mnm", "lattice_lengths_A": [4.586, 4.586, 3.027], "face": "(100)", "cells_in_the_ending": 1, "outer_planes_before_relaxing": "F, Mg at 0.9 Å, F at 1.8 Å, F at 2.3 Å", "on_the_relaxed_bare_face": "each element's outermost atom lies at a depth of 0.0 Å for F and 1.0 Å for Mg", "hse06_gap_eV": 9.63, "r2scan_rvv10_gap_without_spin_orbit_coupling_eV": 8.14, "spin_orbit_coupling_included": false, "bare_ionisation_energy_eV": 11.62, "bare_electron_affinity_eV": 1.98}, "film": {"formula": "DyH2", "space_group": "Fm-3m", "lattice_lengths_A": [5.168, 5.168, 5.168], "face": "(111)", "cells_in_the_ending": 1, "outer_planes_before_relaxing": "H, Dy at 0.7 Å, H at 1.5 Å, H at 3.0 Å", "on_the_relaxed_bare_face": "each element's outermost atom lies at a depth of 0.0 Å for H and 1.0 Å for Dy", "note": "The lattice lengths are the unstrained crystal's, and the bare levels the strained film's.", "bare_work_function_eV": 3.05}, "fit": "5 cells of DyH₂(111) on 4 of MgF₂(100), with [1-21] along [001], in 55.5 Å² and 156 atoms; the film is strained by +0.4% and −4.4% in the plane and +0.8% along its normal", "values": {"electron_barrier_eV": 1.57, "hole_barrier_eV": 8.06, "work_of_separation_J_per_m2": 0.78, "shortest_distance_across_A": 1.91, "interface_dipole_eV": -0.5}, "standard_errors": {}, "definitions": {"electron_barrier_eV": "The substrate's conduction edge less the Fermi level.", "hole_barrier_eV": "The Fermi level less the substrate's valence edge.", "work_of_separation_J_per_m2": "The energy to part the interface into two relaxed slabs, with the film still strained.", "shortest_distance_across_A": "The shortest distance between an atom of the substrate and one of the film.", "interface_dipole_eV": "How far joining raises the film's levels against the substrate's, from where a common vacuum level puts them."}, "search": ["the learned potential PET-MAD, with D3's dispersion, relaxed 32 placings, and has a work of separation of 0.95 J/m² for this one", "MgF₂ ends, before relaxing and in one cell of its face, in F, Mg at 0.9 Å, F at 1.8 Å, F at 2.3 Å", "DyH₂ ends, before relaxing and in one cell of its face, in H, Dy at 0.7 Å, H at 1.5 Å, H at 3.0 Å", "the potential has no spin, and was given Y in place of Dy"], "other_endings": [], "bonding": "shortest distance across 1.91 Å (H–Mg, the film's atom first); contacts within 1.17 times their covalent radii and 0.7 Å of both atoms' shortest: H–Mg 5.4 per nm² at 1.91–1.99 Å, Dy–F 7.2 per nm² at 2.28–2.45 Å", "structure": {"cell_A": [[-6.053, 0.0, 0.0], [-3.027, -9.173, 0.0], [0.0, 0.0, 43.2]], "symbols": "F Mg F F Mg F F Mg F F Mg F F Mg F F Mg F F Mg F F Mg F F Mg F F Mg F F Mg F F Mg F F Mg F F Mg F F Mg F F Mg F F Mg F F Mg F F Mg F F Mg F F Mg F F Mg F F Mg F F Mg F F Mg F F Mg F F Mg F F Mg F F Mg F F Mg F F Mg F F Mg F H Dy H H Dy H H Dy H H Dy H H Dy H H Dy H H Dy H H Dy H H Dy H H Dy H H Dy H H Dy H H Dy H H Dy H H Dy H H Dy H H Dy H H Dy H H Dy H H Dy H", "substrate_atoms": 96, "positions_from_the_learned_potential_A": [[-6.05, -2.95, 6.53], [-4.54, -2.35, 7.51], [-6.05, -1.28, 8.35], [-4.54, -3.63, 8.97], [-6.05, -4.58, 9.85], [-4.54, -0.93, 10.73], [-6.05, -3.21, 11.25], [-4.54, -2.29, 12.15], [-6.05, -1.39, 13.06], [-4.54, -3.68, 13.54], [-6.05, -4.59, 14.45], [-4.54, -0.9, 15.35], [-6.05, -3.2, 15.84], [-4.54, -2.29, 16.74], [-6.05, -1.39, 17.65], [-4.54, -3.68, 18.13], [-6.05, -4.59, 19.03], [-4.54, -0.91, 19.97], [-6.05, -3.25, 20.51], [-4.54, -2.29, 21.34], [-6.05, -1.37, 22.25], [-4.55, -3.62, 22.85], [-6.06, -4.61, 23.63], [-4.53, -1.0, 24.48], [-3.03, -2.95, 6.53], [-1.51, -2.35, 7.51], [-3.03, -1.28, 8.35], [-1.51, -3.63, 8.97], [-3.03, -4.58, 9.85], [-1.51, -0.93, 10.73], [-3.03, -3.21, 11.25], [-1.51, -2.29, 12.15], [-3.03, -1.39, 13.06], [-1.51, -3.68, 13.54], [-3.03, -4.59, 14.45], [-1.51, -0.9, 15.35], [-3.03, -3.2, 15.84], [-1.51, -2.29, 16.74], [-3.03, -1.39, 17.65], [-1.51, -3.68, 18.13], [-3.03, -4.59, 19.03], [-1.51, -0.91, 19.97], [-3.02, -3.24, 20.51], [-1.51, -2.29, 21.34], [-3.02, -1.37, 22.26], [-1.52, -3.6, 22.9], [-3.05, -4.6, 23.67], [-1.47, -0.85, 24.57], [-6.05, -7.53, 6.53], [-4.54, -6.94, 7.51], [-6.05, -5.86, 8.35], [-4.54, -8.22, 8.97], [-6.05, -9.17, 9.85], [-4.54, -5.51, 10.73], [-6.05, -7.8, 11.25], [-4.54, -6.88, 12.15], [-6.05, -5.97, 13.06], [-4.54, -8.27, 13.54], [-3.03, 0.0, 14.45], [-4.54, -5.49, 15.35], [-6.05, -7.78, 15.84], [-4.54, -6.88, 16.74], [-6.05, -5.97, 17.65], [-4.54, -8.27, 18.13], [-3.03, 0.0, 19.03], [-4.54, -5.48, 19.98], [-6.05, -7.81, 20.48], [-4.54, -6.87, 21.33], [-6.08, -5.96, 22.25], [-4.53, -8.19, 22.79], [-6.04, -9.15, 23.64], [-4.58, -5.59, 24.51], [-3.03, -7.53, 6.53], [-7.57, -6.94, 7.51], [-3.03, -5.86, 8.35], [-7.57, -8.22, 8.97], [-3.03, -9.17, 9.85], [-7.57, -5.51, 10.73], [-3.03, -7.8, 11.25], [-7.57, -6.88, 12.15], [-3.03, -5.97, 13.06], [-7.57, -8.27, 13.54], [0.0, 0.0, 14.45], [-7.57, -5.49, 15.35], [-3.03, -7.78, 15.84], [-7.57, -6.88, 16.74], [-3.03, -5.97, 17.65], [-7.57, -8.27, 18.13], [0.0, 0.0, 19.03], [-7.57, -5.49, 19.97], [-3.03, -7.81, 20.48], [-7.57, -6.88, 21.31], [-3.0, -5.95, 22.28], [-7.55, -8.2, 22.81], [-9.06, -9.15, 23.62], [-7.56, -5.41, 24.73], [-6.79, -8.89, 36.67], [-4.75, -8.9, 35.71], [-2.7, -1.56, 34.99], [-4.73, -8.9, 33.52], [-2.68, -1.56, 32.71], [-6.69, -8.9, 31.94], [-2.66, -1.55, 30.47], [-6.68, -8.9, 29.68], [-4.63, -8.93, 28.88], [-6.72, -8.93, 27.41], [-4.61, -8.89, 26.68], [-2.57, -1.58, 26.59], [-0.73, -1.55, 36.67], [-4.75, -1.56, 35.71], [-5.73, -3.39, 34.99], [-4.73, -1.56, 33.52], [-5.71, -3.4, 32.71], [-0.63, -1.56, 31.94], [-5.7, -3.41, 30.48], [-0.6, -1.56, 29.71], [-4.6, -1.57, 28.88], [-0.57, -1.59, 27.42], [-4.6, -1.7, 26.65], [-5.78, -3.47, 25.58], [-6.79, -5.22, 36.67], [-4.75, -5.23, 35.71], [-5.73, -7.06, 34.99], [-4.73, -5.23, 33.52], [-5.71, -7.07, 32.71], [-6.69, -5.23, 31.94], [-5.69, -7.07, 30.46], [-6.68, -5.25, 29.68], [-4.63, -5.23, 28.94], [-6.62, -5.27, 27.39], [-4.57, -5.11, 26.74], [-6.05, -7.96, 25.24], [-3.76, -3.39, 36.67], [-1.72, -3.4, 35.71], [-2.7, -5.23, 34.99], [-1.7, -3.39, 33.52], [-2.68, -5.23, 32.71], [-3.66, -3.4, 31.94], [-2.67, -5.25, 30.48], [-3.64, -3.41, 29.75], [-1.6, -3.38, 28.92], [-3.64, -3.39, 27.58], [-1.61, -3.43, 26.74], [-3.3, -3.6, 25.37], [-3.76, -7.06, 36.67], [-7.77, -7.07, 35.71], [-8.75, -8.9, 34.99], [-7.76, -7.06, 33.52], [-8.74, -8.9, 32.71], [-3.66, -7.07, 31.94], [-8.72, -8.9, 30.46], [-3.64, -7.07, 29.66], [-7.65, -7.08, 28.86], [-3.64, -7.01, 27.39], [-7.62, -7.09, 26.65], [-2.97, -8.14, 25.31]], "relaxed_positions_A": [[-6.05, -2.95, 6.53], [-4.54, -2.35, 7.51], [-6.05, -1.28, 8.35], [-4.54, -3.63, 8.97], [-6.05, -4.58, 9.85], [-4.54, -0.93, 10.73], [-6.05, -3.21, 11.25], [-4.54, -2.29, 12.15], [-6.05, -1.39, 13.06], [-4.54, -3.68, 13.54], [-6.05, -4.59, 14.45], [-4.54, -0.9, 15.35], [-6.05, -3.2, 15.84], [-4.54, -2.29, 16.74], [-6.05, -1.39, 17.65], [-4.54, -3.68, 18.13], [-6.05, -4.59, 19.03], [-4.54, -0.93, 19.94], [-6.05, -3.24, 20.49], [-4.53, -2.3, 21.37], [-6.04, -1.35, 22.21], [-4.54, -3.65, 22.84], [-6.06, -4.63, 23.69], [-4.52, -1.03, 24.44], [-3.03, -2.95, 6.53], [-1.51, -2.35, 7.51], [-3.03, -1.28, 8.35], [-1.51, -3.63, 8.97], [-3.03, -4.58, 9.85], [-1.51, -0.93, 10.73], [-3.03, -3.21, 11.25], [-1.51, -2.29, 12.15], [-3.03, -1.39, 13.06], [-1.51, -3.68, 13.54], [-3.03, -4.59, 14.45], [-1.51, -0.9, 15.35], [-3.03, -3.2, 15.84], [-1.51, -2.29, 16.74], [-3.03, -1.39, 17.65], [-1.51, -3.68, 18.13], [-3.03, -4.59, 19.03], [-1.51, -0.93, 19.93], [-3.02, -3.24, 20.49], [-1.51, -2.3, 21.37], [-3.01, -1.35, 22.23], [-1.52, -3.63, 22.9], [-3.04, -4.65, 23.7], [-1.43, -0.83, 24.51], [-6.05, -7.53, 6.53], [-4.54, -6.94, 7.51], [-6.05, -5.86, 8.35], [-4.54, -8.22, 8.97], [-6.05, -9.17, 9.85], [-4.54, -5.51, 10.73], [-6.05, -7.8, 11.25], [-4.54, -6.88, 12.15], [-6.05, -5.97, 13.06], [-4.54, -8.27, 13.54], [-3.03, 0.0, 14.45], [-4.54, -5.49, 15.35], [-6.05, -7.78, 15.84], [-4.54, -6.88, 16.74], [-6.05, -5.97, 17.65], [-4.54, -8.27, 18.13], [-3.03, 0.0, 19.03], [-4.54, -5.5, 19.93], [-6.04, -7.79, 20.45], [-4.54, -6.86, 21.35], [-6.07, -5.92, 22.21], [-4.51, -8.19, 22.77], [-6.02, -9.16, 23.66], [-4.59, -5.65, 24.49], [-3.03, -7.53, 6.53], [-7.57, -6.94, 7.51], [-3.03, -5.86, 8.35], [-7.57, -8.22, 8.97], [-3.03, -9.17, 9.85], [-7.57, -5.51, 10.73], [-3.03, -7.8, 11.25], [-7.57, -6.88, 12.15], [-3.03, -5.97, 13.06], [-7.57, -8.27, 13.54], [0.0, 0.0, 14.45], [-7.57, -5.49, 15.35], [-3.03, -7.78, 15.84], [-7.57, -6.88, 16.74], [-3.03, -5.97, 17.65], [-7.57, -8.27, 18.13], [0.0, 0.0, 19.03], [-7.57, -5.51, 19.92], [-3.02, -7.8, 20.45], [-7.56, -6.87, 21.33], [-3.0, -5.94, 22.23], [-7.53, -8.2, 22.79], [-9.03, -9.15, 23.62], [-7.55, -5.58, 24.66], [-6.84, -8.89, 36.57], [-4.8, -8.89, 35.61], [-2.76, -1.55, 34.89], [-4.78, -8.89, 33.42], [-2.74, -1.56, 32.61], [-6.74, -8.89, 31.84], [-2.71, -1.55, 30.4], [-6.73, -8.9, 29.61], [-4.66, -8.91, 28.84], [-6.74, -8.92, 27.35], [-4.64, -8.9, 26.67], [-2.62, -1.57, 26.29], [-0.79, -1.55, 36.57], [-4.8, -1.56, 35.61], [-5.78, -3.39, 34.89], [-4.78, -1.55, 33.42], [-5.76, -3.39, 32.61], [-0.69, -1.56, 31.84], [-5.76, -3.41, 30.42], [-0.64, -1.55, 29.64], [-4.65, -1.56, 28.84], [-0.63, -1.54, 27.38], [-4.63, -1.63, 26.63], [-5.83, -3.49, 25.5], [-6.84, -5.22, 36.57], [-4.8, -5.22, 35.61], [-5.78, -7.06, 34.89], [-4.78, -5.22, 33.42], [-5.76, -7.06, 32.61], [-6.74, -5.22, 31.84], [-5.74, -7.06, 30.39], [-6.72, -5.24, 29.59], [-4.66, -5.22, 28.87], [-6.64, -5.25, 27.29], [-4.58, -5.08, 26.7], [-6.02, -7.94, 25.23], [-3.81, -3.38, 36.57], [-1.77, -3.39, 35.61], [-2.76, -5.22, 34.89], [-1.76, -3.39, 33.42], [-2.74, -5.23, 32.61], [-3.71, -3.39, 31.84], [-2.71, -5.23, 30.4], [-3.71, -3.38, 29.66], [-1.65, -3.38, 28.91], [-3.68, -3.33, 27.5], [-1.63, -3.35, 26.79], [-3.24, -3.75, 25.38], [-3.81, -7.05, 36.57], [-7.83, -7.06, 35.61], [-8.81, -8.89, 34.89], [-7.81, -7.06, 33.42], [-8.79, -8.9, 32.61], [-3.71, -7.06, 31.84], [-8.77, -8.87, 30.4], [-3.69, -7.05, 29.58], [-7.68, -7.07, 28.78], [-3.64, -6.99, 27.27], [-7.62, -7.07, 26.59], [-2.91, -8.27, 25.37]], "largest_force_eV_per_A": 0.056}, "notes_on_the_results": {"warnings": ["The joined cell has rearranged, moving an atom of H in DyH₂ by 1.6 Å, and another search could end elsewhere."]}, "run_times": ["structure search with the learned potential PET-MAD and D3 (156 atoms): 282 s on 16 vCPUs (AMD EPYC).", "r²SCAN+rVV10 potentials and edges of a bulk crystal in our DFT code (6 atoms): 3 s on 16 vCPUs (AMD EPYC).", "HSE06 band edges of a bulk crystal in our DFT code (6 atoms): 5 s on 16 vCPUs (Intel Xeon).", "r²SCAN+rVV10 relaxation of a slab in our DFT code, 3 runs (60 to 156 atoms): 61 to 419 s each on 16 vCPUs (AMD EPYC, Intel Xeon).", "r²SCAN+rVV10 single point of a slab in our DFT code, 3 runs (60 to 156 atoms): 86 to 228 s each on 16 vCPUs (AMD EPYC, Intel Xeon)."]}